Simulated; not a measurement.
{"series": "Reactions of Mo(N(CH3)2)4 in the gas: abstraction at C–H", "what_changes": "the other molecule", "about": "These values are gathered from the members' own records, and the series may have further members that aren't given here. A pair of members is compared in the methods that have both. The methods disagree on it if two put it in opposite orders, each by more than any stated margin, and it's otherwise too close to tell if one is within that margin. Signs are counted likewise. A percentage is null where the mean size is within the margin. Agreement between methods doesn't show that they're right.", "quantities": [{"quantity": "the reaction's enthalpy at 298 K, in kJ/mol", "methods_and_checks": ["Single points in def2-TZVPD in PySCF, on ωB97X-D3(BJ) structures (or in a few cases ωB97X-V's) that the learned potential OrbMol-v2 proposed, with harmonic thermal terms. Each is one reaction of free molecules in the gas, which was listed by rule, and the pair may react faster in another way. Against measurements on small molecules, ωB97M-V missed three of our five marks. Its reaction enthalpies are off by 7 kJ/mol on average (8%) in 27 cases with no transition metal, which passed, and by 20 (24%) in 14 with one, which missed. Its 16 rates of abstraction are off threefold on average, which passed. Its 12 other rates are off twentyfold, and their changes between like cases by 106%, which missed. The worst are its only two of transition metals: Ti(NMe2)4 with NH3 is ten million times too slow, for no known reason, and Fe(CO)4 with H2, which changes spin, 20,000 times too fast. Its 20 activation energies are off by 7 kJ/mol (42%), which missed. In that order CCSD(T), which lacks that Ti case, is off by 6%, 16%, elevenfold, eightfold and 21%. Four more cases have no calculated rate. Nearly all the rates are of silanes and germanes, and none is of Mo, W, Ru, Rh or Ir, nor of an exchange between centres, a silylation, an addition to an oxo or a transfer of O."], "members": [{"member": "Mo(N(CH3)2)4 + CH3 → Mo(CH3NCH2)(N(CH3)2)3 + CH4", "note": "Its own record has doubts.", "ωB97M-V": -138.4, "PW6B95-D3(BJ)": -151.6, "PBE0-D3(BJ)": -145.0, "r²SCAN-D4": -152.6}, {"member": "Mo(N(CH3)2)4 + H → Mo(CH3NCH2)(N(CH3)2)3 + H2", "note": "Its own record has doubts.", "ωB97M-V": -130.8, "PW6B95-D3(BJ)": -143.4, "PBE0-D3(BJ)": -133.9, "r²SCAN-D4": -161.4}, {"member": "Mo(N(CH3)2)4 + OH → Mo(CH3NCH2)(N(CH3)2)3 + H2O", "note": "Its own record has doubts.", "ωB97M-V": -189.3, "PW6B95-D3(BJ)": -198.8, "PBE0-D3(BJ)": -196.8, "r²SCAN-D4": -211.0}], "agreement": {"margin": 4.0, "all methods": {"on_each_member's_sign": {"agree": 3, "disagree": 0}, "on_each_pair's_order": {"agree": 2, "disagree": 1}}, "PW6B95-D3(BJ) against ωB97M-V": {"on_each_member's_sign": {"agree": 3, "disagree": 0}, "on_each_pair's_order": {"agree": 3, "disagree": 0}, "mean_difference": -11.8, "mean_absolute_difference_as_percent_of_the_mean_size": 7.7, "mean_absolute_difference_in_changes_between_members_as_percent_of_their_mean_size": 6.3}, "PBE0-D3(BJ) against ωB97M-V": {"on_each_member's_sign": {"agree": 3, "disagree": 0}, "on_each_pair's_order": {"agree": 3, "disagree": 0}, "mean_difference": -5.73, "mean_absolute_difference_as_percent_of_the_mean_size": 3.8, "mean_absolute_difference_in_changes_between_members_as_percent_of_their_mean_size": 7.5}, "r²SCAN-D4 against ωB97M-V": {"on_each_member's_sign": {"agree": 3, "disagree": 0}, "on_each_pair's_order": {"agree": 2, "disagree": 1}, "mean_difference": -22.2, "mean_absolute_difference_as_percent_of_the_mean_size": 14.5, "mean_absolute_difference_in_changes_between_members_as_percent_of_their_mean_size": 28.0}}}, {"quantity": "the enthalpy of the fastest path's highest saddle over the free reactants at 298 K, in kJ/mol", "methods_and_checks": ["Single points in def2-TZVPD in PySCF, on ωB97X-D3(BJ) structures (or in a few cases ωB97X-V's) that the learned potential OrbMol-v2 proposed, with harmonic thermal terms. Each is one reaction of free molecules in the gas, which was listed by rule, and the pair may react faster in another way. Against measurements on small molecules, ωB97M-V missed three of our five marks. Its reaction enthalpies are off by 7 kJ/mol on average (8%) in 27 cases with no transition metal, which passed, and by 20 (24%) in 14 with one, which missed. Its 16 rates of abstraction are off threefold on average, which passed. Its 12 other rates are off twentyfold, and their changes between like cases by 106%, which missed. The worst are its only two of transition metals: Ti(NMe2)4 with NH3 is ten million times too slow, for no known reason, and Fe(CO)4 with H2, which changes spin, 20,000 times too fast. Its 20 activation energies are off by 7 kJ/mol (42%), which missed. In that order CCSD(T), which lacks that Ti case, is off by 6%, 16%, elevenfold, eightfold and 21%. Four more cases have no calculated rate. Nearly all the rates are of silanes and germanes, and none is of Mo, W, Ru, Rh or Ir, nor of an exchange between centres, a silylation, an addition to an oxo or a transfer of O."], "members": [{"member": "Mo(N(CH3)2)4 + CH3 → Mo(CH3NCH2)(N(CH3)2)3 + CH4", "note": "Its own record has doubts.", "ωB97M-V": 3.6, "PW6B95-D3(BJ)": -10.3, "PBE0-D3(BJ)": -12.9, "r²SCAN-D4": -32.0}, {"member": "Mo(N(CH3)2)4 + H → Mo(CH3NCH2)(N(CH3)2)3 + H2", "note": "Its own record has doubts.", "ωB97M-V": -59.9, "PW6B95-D3(BJ)": -68.6, "PBE0-D3(BJ)": -66.7, "r²SCAN-D4": -97.4}, {"member": "Mo(N(CH3)2)4 + OH → Mo(CH3NCH2)(N(CH3)2)3 + H2O", "note": "Its own record has doubts.", "ωB97M-V": -136.6, "PW6B95-D3(BJ)": -156.0, "PBE0-D3(BJ)": -158.1, "r²SCAN-D4": -194.6}], "agreement": {"margin": 4.0, "all methods": {"on_each_member's_sign": {"agree": 2, "disagree": 0, "too_close_to_tell": 1}, "on_each_pair's_order": {"agree": 3, "disagree": 0}}, "PW6B95-D3(BJ) against ωB97M-V": {"on_each_member's_sign": {"agree": 2, "disagree": 0, "too_close_to_tell": 1}, "on_each_pair's_order": {"agree": 3, "disagree": 0}, "mean_difference": -14.0, "mean_absolute_difference_as_percent_of_the_mean_size": 21.0, "mean_absolute_difference_in_changes_between_members_as_percent_of_their_mean_size": 7.6}, "PBE0-D3(BJ) against ωB97M-V": {"on_each_member's_sign": {"agree": 2, "disagree": 0, "too_close_to_tell": 1}, "on_each_pair's_order": {"agree": 3, "disagree": 0}, "mean_difference": -14.9, "mean_absolute_difference_as_percent_of_the_mean_size": 22.4, "mean_absolute_difference_in_changes_between_members_as_percent_of_their_mean_size": 10.5}, "r²SCAN-D4 against ωB97M-V": {"on_each_member's_sign": {"agree": 2, "disagree": 0, "too_close_to_tell": 1}, "on_each_pair's_order": {"agree": 3, "disagree": 0}, "mean_difference": -43.7, "mean_absolute_difference_as_percent_of_the_mean_size": 65.5, "mean_absolute_difference_in_changes_between_members_as_percent_of_their_mean_size": 16.0}}}]}